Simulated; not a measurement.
{"formula": "Ta3V2Ge3", "space_group": "P6_3/mcm", "property": "plasma frequency and Fermi velocity", "method": {"name": "r²SCAN", "program": "The DFT code and BoltzTraP2 26.3.1", "known_error": "In our tests on 28 metals, its plasma frequencies missed the measured ones by 13% in the median and were mostly too high, most of all in the magnets Fe and FeSn, at 1.7 and 2.6 times the measured."}, "notes": ["BoltzTraP2 interpolated the bands from 2168 irreducible k-points. The sums over the Fermi surface are at 300 K, without spin–orbit coupling. The plasma frequency is Drude's, unscreened. All electrons are taken to have one mean free path λ, which isn't calculated. Correlations that make electrons heavier are left out.", "These are the figures of the magnetic order that is given, and can change much with that order."], "caution": "The crystal's structure or ground state is in some doubt; see the notes after the results.", "structure": {"cell": {"a": 7.474, "c": 5.055}, "sites": [["Ta", "6g", 0.2345, 0, 0.25], ["V", "4d", "1/3", "2/3", 0], ["Ge", "6g", 0.5954, 0, 0.25]], "relaxed_in": "r²SCAN", "starting_structure": "a guess, made by putting other elements into another crystal's structure, and relaxing or resizing it with learned potentials"}, "values": {"plasma_frequency_eV": 1.89, "rms_fermi_velocity_1e5_m_per_s": 1.87, "resistivity_times_mean_free_path_1e-16_ohm_m2": 29.1, "lowest_plasma_frequency_eV": 1.79, "highest_plasma_frequency_eV": 2.08, "resistivity_times_mean_free_path_along_best_axis_1e-16_ohm_m2": 26.0, "resistivity_times_mean_free_path_along_worst_axis_1e-16_ohm_m2": 30.9}, "ground_state": {"method": "r²SCAN", "program": "dft", "energy_above_hull_meV_per_atom": 5, "magnetic_order": "antiferromagnetic", "kind_of_order_is_decided_in_this_method": false}, "notes_on_the_results": {"notes": ["The plasma frequency is 1.79 eV in the ab plane and 2.08 along c, with a root mean square of 1.89. On their own k-mesh, these sums have 0.60 states per eV and atom at the Fermi level.", "The resistivity times λ is 30.9 × 10⁻¹⁶ Ω m² in the ab plane and 26.0 along c, with a harmonic mean of 29.1.", "The remaining notes are on the crystal's structure and ground state.", "The magnetic order is undecided, since the lowest states are too close to rank with confidence. Only some starts reach its moments, and DFT often gives such a metal moments that the real one lacks, so this one's may not be real."]}, "run_times": {"this_property": ["r²SCAN single point with band energies, 13 runs (16 atoms, 490 k-points, spin-polarised): from 37 s (bands at 56 k-points) to 77 s (bands at 542 k-points) on 16 vCPUs (AMD EPYC), summing to 14 min.", "BoltzTraP2, band interpolation and Boltzmann transport, 5 runs (16 atoms): from 11 s (22 bands, 864 irreducible k-points) to 51 s (22 bands, 2,168 irreducible k-points) on 4 vCPUs, summing to 99 s.", "Together these used 3.7 vCPU-hours."]}}